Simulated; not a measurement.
{"reaction": "RhH(CO)4 + CH3C(O)OH → Rh(CH3C(O)O)(CO)4 + H2", "what": "Protolysis in the gas: the CH3C(O)O of CH3C(O)OH takes the place of H on Rh, and that leaves with its H.", "abbreviations": {"CH3C(O)O": "acetate"}, "about": "One reaction of two uncharged molecules in the gas. The first is a precursor for atomic layer or chemical vapour deposition, a fragment of one or the product of its earlier exchanges, and the other a co-reactant, etchant, by-product or radical that it may meet. Such reactions run where doses overlap, and are only analogues of those on a surface. The reaction was listed by rule, so the same pair may react faster in another way, and its molecules may never have been made. Each is taken as a monomer, though some, such as BH3 and many of Al's, dimerise. Formulas show which atoms are joined, and no multiple bonds.", "method": {"program": "PySCF 2.15.1, in Gaussian basis sets with density fitting. Elements beyond Kr have scalar-relativistic core potentials, and lighter ones no relativity.", "search": "The learned potential OrbMol-v2 searched each molecule's shapes, conformers and spins. It sought the path from random guesses with the bonds half made, and by drawing the free molecules together, and followed each saddle down on both sides. Isomers of one complex are taken to interconvert freely.", "structures": "The lowest few forms of each molecule and the lowest path's saddles were relaxed in ωB97X-D3(BJ), in def2-TZVP with def2-SVP on C and H. So were that path's intermediates, and the reactants' complex and the deepest one where the potential binds them by over 34 kJ/mol, in one whole spin. That functional also gave the harmonic vibrations (by finite differences), the dipoles, the Mayer bond orders and the Hirshfeld charges, whose free atoms are spherical, spin-restricted Hartree–Fock ones.", "energies": "Single points on those structures in def2-TZVPD, with no counterpoise correction. ωB97M-V is the main method, and each molecule has the spin that is lowest in it. Open shells are unrestricted, and so is a singlet saddle, pair's complex or molecule with a partly filled d shell, where ωB97X-D3(BJ) finds that lower. Those states were tested for stability only in that functional, from which the others start. The d⁰ molecules of Cr, Ru and Os were tested too, unless a doubt says otherwise, but are taken as open shells only where all four functionals prefer that by 8 kJ/mol or more, since exact exchange favours it. Other singlet molecules are restricted and untested. r²SCAN has no exact exchange, and usually puts barriers too low. Spin–orbit coupling is left out, but for the levels of free O, OH and halogen atoms, which are from separate first-order PBE0 runs in our DFT code.", "thermal_terms": "Ideal gases at 1 bar, of rigid rotors with unscaled harmonic vibrations, each in one conformer. The entropy of modes under about 100 cm⁻¹ is damped by Grimme's formula. All the methods share these terms."}, "known_errors": ["Against measurements on small molecules, ωB97M-V missed three of our five marks. Its reaction enthalpies are off by 7 kJ/mol on average (8%) in 27 cases with no transition metal, which passed, and by 20 (24%) in 14 with one, which missed. Its 16 rates of abstraction are off threefold on average, which passed. Its 12 other rates are off twentyfold, and their changes between like cases by 106%, which missed. The worst are its only two of transition metals: Ti(NMe2)4 with NH3 is ten million times too slow, for no known reason, and Fe(CO)4 with H2, which changes spin, 20,000 times too fast. Its 20 activation energies are off by 7 kJ/mol (42%), which missed. In that order CCSD(T), which lacks that Ti case, is off by 6%, 16%, elevenfold, eightfold and 21%. Four more cases have no calculated rate. Nearly all the rates are of silanes and germanes, and none is of Mo, W, Ru, Rh or Ir, nor of an exchange between centres, a silylation, an addition to an oxo or a transfer of O.", "In 47 random cases with a rate, most of them small, a separate search from other random starts gave one over ten times higher in 1 (2%), by 300,000 times, and over ten times lower in 2.", "DFT refines only the potential's lowest saddle for a stage, unless that fails. "], "molecules": {"RhH(CO)4": {"spin": "singlet", "reacting_bonds": ["Rh–H 1.58 Å, order 0.78"], "charges_e": ["Rh +0.16"], "dipole_D": 0.74, "symmetry_number": 3}, "CH3C(O)OH": {"spin": "singlet", "reacting_bonds": ["H–O 0.97 Å, order 0.95"], "dipole_D": 1.77, "symmetry_number": 1}, "Rh(CH3C(O)O)(CO)4": {"spin": "singlet", "reacting_bonds": ["Rh–O 2.04 Å, order 0.55; summed over that group's 2 donor atoms, 0.59"], "charges_e": ["Rh +0.28"], "dipole_D": 2.75, "symmetry_number": 1}, "H2": {"spin": "singlet", "reacting_bonds": ["H–H 0.76 Å, order 1.00"], "dipole_D": 0.0, "symmetry_number": 2}}, "reaction_enthalpy_at_298_K_kJ_mol": {"ωB97M-V": 54.0, "PW6B95-D3(BJ)": 50.2, "PBE0-D3(BJ)": 61.7, "r²SCAN-D4": 44.1, "range": "17.6 kJ/mol, 34% of their mean size", "signs": "agree"}, "of_which_zero_point_kJ_mol": -21.5, "reaction_entropy_at_298_K_J_mol_K": -45.4, "ωB97M-V_reaction_free_energy_at_1_bar_kJ_mol": {"100 °C": 71.5, "200 °C": 76.4, "300 °C": 81.1, "400 °C": 85.6}, "paths": [{"whole_spin": "singlet", "tries": 328, "path": "None was found, which doesn't show that the reaction is slow."}], "run_times": ["search over shapes, conformers and spins, with the learned potential OrbMol-v2, 4 runs (2 to 16 atoms): 12 to 110 s each on 4 vCPUs (AMD EPYC, Intel Xeon).", "ωB97X-D3(BJ) relaxations and vibrations, and single points in four functionals, in PySCF (10 atoms): 770 s on 8 vCPUs (AMD EPYC).", "ωB97X-D3(BJ) relaxations and vibrations, and single points in four functionals, in PySCF, 2 runs (2 to 8 atoms): 8 to 142 s each on 4 vCPUs (AMD EPYC).", "ωB97X-D3(BJ) relaxations and vibrations, and single points in four functionals, in PySCF (16 atoms): 3,829 s on 16 vCPUs (AMD EPYC).", "search for a reaction's path, with the learned potential OrbMol-v2, 3 runs (18 atoms): 647 to 1,463 s each on 16 vCPUs (AMD EPYC)."]}